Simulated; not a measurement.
{"material": "Fm-3m HfN(100) on I-42m Cu₂CdSnTe₄(001)", "family": "metals on semiconductors and insulators", "design": {"substrate": "Cu2CdSnTe4", "film": "HfN", "fit": 1}, "method": "One abrupt interface between two stoichiometric slabs in vacuum, at 0 K, with the film strained to the substrate. Indices are on the axes of each space group's standard setting. Each crystal was relaxed beforehand in r²SCAN+rVV10 in VASP. The learned potential PET-MAD ranked its faces and endings, and with D3 chose the arrangement, and but for magnetic metals and some other magnets set the film's thinning and inner displacements and each slab's far face, which DFT holds as they are. r²SCAN+rVV10 in our DFT code (PAW, 480 eV, dipole correction) relaxed up to 6 Å on each side of the interface, and the same atoms of each slab alone, for up to three pairs of endings. The values are those of the pair with the highest work of separation less the cost of its two cuts, which is the potential's less what the bare slabs gain in DFT. Band edges are those of the unstrained bulk crystals in HSE06, plus any spin–orbit shift from r²SCAN in VASP, lined up by the atoms' potentials in each slab's middle, and followed to the interface along any field there.", "check_against_measurements": {"summary": "The barriers were compared with published measurements on 249 pairs, whatever face was measured and with a pair's two barriers related by its measured gap, and were 0.45 eV off for electrons and 0.53 for holes (root mean square), with the largest misses on wide gaps. Their differences between two substrates under one metal beat predicting none, though for electrons only narrowly without the gaps of over 5 eV, but those between two metals on one substrate didn't: they were 0.44 eV off against 0.38, though 70% of those measured at 0.2 eV or more had the right sign. The works were compared with those of 62 pairs, mostly from liquid drops on ceramics or glass and then raised by 28% (the median by which the solid metals' calculated surface energies exceed their liquids' measured surface tensions), and were 0.76 J/m² too high on average, most of all on nitrides, SiC and diamond, and their differences were worse than predicting none (1.04 against 0.54 J/m²). The dipole is unchecked. Where two metals' barriers were calculated to differ by 0.65 eV or more, the measured difference was typically a third of that, so a ranking of metals is the calculation's, and may not hold in real contacts. The 25 electron barriers that were calculated at 0.6 eV or less, with 1.5 eV or more for holes, were 0.5 eV too low on average. About a fifth of the library was added after this comparison: most of its magnets, ordered alloys and semimetals, every crystal of over 24 atoms, and those with Pr, Nd or a noble gas. Eleven electron barriers with those metals, seven of them Cr's, were then 0.77 eV off, or 0.43 without Cr on BN, which was 2.2 eV too low. Three more were stopped unfinished.", "properties": {"electron barrier": {"bar": "missed, with an error in a change of substrate of 0.63 eV, against a bar of 0.40 and 1.31 for predicting no change", "least_change_taken_as_resolved": "0.65 eV"}, "hole barrier": {"bar": "missed, with an error in a change of substrate of 0.80 eV, against a bar of 0.40 and 1.71 for predicting no change", "least_change_taken_as_resolved": "0.8 eV"}}, "failed": {"a barrier's change between two metals on one substrate": "an error of 0.44 eV, against a bar of 0.40 and 0.38 for predicting no change", "work of separation": "an error in a change of 1.04 J/m², against a bar of 0.45 and 0.54 for predicting no change"}}, "warnings": ["Spin–orbit coupling may close or invert Cu₂CdSnTe₄'s gap, which these edges don't allow for, so they may be out by a few tenths of an eV.", "Nothing tests how far the two crystals would react in time, or whether this interface could be grown. Other faces, endings or oxygen contents can give very different values."], "caution": "Some of these results are doubtful; see the notes after them.", "substrate": {"formula": "Cu2CdSnTe4", "space_group": "I-42m", "lattice_lengths_A": [6.214, 6.214, 12.35], "face": "(001)", "cells_in_the_ending": 1, "outer_planes_before_relaxing": "Cu, Te₂ at 1.3 Å (the cut goes through a plane of Cu₂, and leaves it partly filled, with Cu)", "on_the_relaxed_bare_face": "each element's outermost atom lies at a depth of 0.0 Å for Te, 0.0 Å for Cu, 1.7 Å for Cd and 1.8 Å for Sn", "hse06_gap_eV": 0.51, "r2scan_rvv10_gap_without_spin_orbit_coupling_eV": 0.17, "spin_orbit_coupling_included": true, "bare_ionisation_energy_eV": 4.87, "bare_electron_affinity_eV": 4.36}, "film": {"formula": "HfN", "space_group": "Fm-3m", "lattice_lengths_A": [4.514, 4.514, 4.514], "face": "(100)", "cells_in_the_ending": 1, "outer_planes_before_relaxing": "HfN, HfN at 2.3 Å", "on_the_relaxed_bare_face": "each element's outermost atom lies at a depth of 0.0 Å for N and 0.2 Å for Hf", "note": "The lattice lengths are the unstrained crystal's, and the bare levels the strained film's.", "bare_work_function_eV": 2.28}, "fit": "4 cells of HfN(100) on 1 of Cu₂CdSnTe₄(001), with [01-1] along [100], in 38.6 Å² and 80 atoms; the film is strained by −2.7% and −2.7% in the plane and +1.0% along its normal", "values": {"electron_barrier_eV": 0.37, "hole_barrier_eV": 0.14, "work_of_separation_J_per_m2": 1.52, "shortest_distance_across_A": 2.19, "interface_dipole_eV": -2.45}, "standard_errors": {"electron_barrier_eV": 0.2, "hole_barrier_eV": 0.2, "interface_dipole_eV": 0.2}, "definitions": {"electron_barrier_eV": "The substrate's conduction edge less the Fermi level.", "hole_barrier_eV": "The Fermi level less the substrate's valence edge.", "work_of_separation_J_per_m2": "The energy to part the interface into two relaxed slabs, with the film still strained.", "shortest_distance_across_A": "The shortest distance between an atom of the substrate and one of the film.", "interface_dipole_eV": "How far joining raises the film's levels against the substrate's, from where a common vacuum level puts them.", "standard_errors": "Rough allowances for tied endings, a field in a slab, charge in r²SCAN's bands or a semimetal's gap on the k-mesh. They aren't statistical, and leave out the method's own error."}, "search": ["the learned potential PET-MAD, with D3's dispersion, relaxed 32 placings, and has a work of separation of 1.32 J/m² for this one", "Cu₂CdSnTe₄ ends, before relaxing and in one cell of its face, in Cu, Te₂ at 1.3 Å (the cut goes through a plane of Cu₂, and leaves it partly filled, with Cu)", "HfN ends, before relaxing and in one cell of its face, in HfN, HfN at 2.3 Å"], "other_endings": [], "bonding": "shortest distance across 2.19 Å (N–Cu, the film's atom first); contacts within 1.17 times their covalent radii and 0.7 Å of both atoms' shortest: N–Cu 2.6 per nm² at 2.19 Å, Hf–Te 5.2 per nm² at 2.83–2.85 Å", "structure": {"cell_A": [[6.214, 0.0, 0.0], [0.0, 6.214, 0.0], [0.0, 0.0, 50.4]], "symbols": "Cu Te Te Cd Sn Te Te Cu Cu Te Te Cd Sn Te Te Cu Cu Te Te Cd Sn Te Te Cu Cu Te Te Cd Sn Te Te Cu Hf N Hf N Hf N Hf N Hf N Hf N Hf N Hf N Hf N Hf N Hf N Hf N Hf N Hf N Hf N Hf N Hf N Hf N Hf N Hf N Hf N Hf N Hf N Hf N", "substrate_atoms": 32, "positions_from_the_learned_potential_A": [[3.11, 0.03, 7.09], [4.88, 1.68, 7.08], [1.37, 4.56, 7.08], [3.1, 3.1, 8.79], [6.21, 6.21, 8.86], [1.55, 1.54, 10.6], [4.66, 4.67, 10.6], [0.0, 3.11, 11.93], [3.11, 0.0, 11.93], [1.57, 4.65, 13.26], [4.65, 1.57, 13.26], [0.0, 0.0, 15.01], [3.11, 3.11, 15.01], [4.65, 4.65, 16.77], [1.57, 1.57, 16.77], [3.11, 0.0, 18.1], [0.0, 3.11, 18.1], [4.67, 1.54, 19.43], [1.54, 4.67, 19.43], [3.11, 3.11, 21.19], [0.0, 0.0, 21.19], [1.54, 1.54, 22.94], [4.67, 4.67, 22.94], [0.0, 3.11, 24.28], [3.11, 0.0, 24.28], [1.65, 4.57, 25.68], [4.56, 1.65, 25.49], [6.12, 6.18, 27.11], [3.27, 3.08, 27.67], [3.77, 5.9, 28.91], [0.72, 2.18, 28.84], [5.15, 3.81, 29.6], [5.36, 0.7, 43.09], [3.81, 2.26, 43.32], [3.8, 2.26, 40.91], [5.36, 0.7, 40.92], [5.36, 0.7, 38.64], [3.8, 2.26, 38.64], [3.8, 2.26, 36.32], [5.36, 0.7, 36.41], [5.36, 0.7, 34.12], [3.81, 2.26, 33.98], [3.79, 2.23, 31.81], [5.37, 0.7, 31.89], [2.26, 0.7, 43.09], [0.7, 2.26, 43.32], [0.7, 2.26, 40.91], [2.25, 0.7, 40.92], [2.25, 0.7, 38.64], [0.7, 2.26, 38.64], [0.7, 2.26, 36.34], [2.25, 0.7, 36.41], [2.25, 0.71, 34.13], [0.7, 2.26, 34.0], [0.7, 2.25, 31.68], [2.24, 0.7, 31.87], [5.36, 3.81, 43.09], [3.81, 5.36, 43.32], [3.8, 5.36, 40.91], [5.36, 3.81, 40.92], [5.36, 3.81, 38.64], [3.8, 5.36, 38.64], [3.8, 5.36, 36.34], [5.36, 3.81, 36.4], [5.35, 3.81, 34.13], [3.8, 5.36, 34.0], [3.8, 5.37, 31.7], [5.36, 3.81, 31.81], [2.26, 3.81, 43.09], [0.7, 5.36, 43.32], [0.7, 5.36, 40.91], [2.25, 3.81, 40.92], [2.25, 3.81, 38.64], [0.7, 5.36, 38.64], [0.7, 5.36, 36.32], [2.25, 3.81, 36.4], [2.25, 3.81, 34.11], [0.7, 5.36, 34.01], [0.71, 5.37, 31.86], [2.25, 3.81, 31.83]], "relaxed_positions_A": [[3.11, 0.03, 7.09], [4.88, 1.68, 7.08], [1.37, 4.56, 7.08], [3.1, 3.1, 8.79], [6.21, 6.21, 8.86], [1.55, 1.54, 10.6], [4.66, 4.67, 10.6], [0.0, 3.11, 11.93], [3.11, 0.0, 11.93], [1.57, 4.65, 13.26], [4.65, 1.57, 13.26], [0.0, 0.0, 15.01], [3.11, 3.11, 15.01], [4.65, 4.65, 16.77], [1.57, 1.57, 16.77], [3.11, 0.0, 18.1], [0.0, 3.11, 18.1], [4.67, 1.54, 19.43], [1.54, 4.67, 19.43], [3.11, 3.11, 21.19], [0.0, 0.0, 21.19], [1.54, 1.54, 22.94], [4.67, 4.67, 22.94], [0.0, 3.11, 24.28], [3.11, 0.0, 24.28], [1.68, 4.57, 25.71], [4.57, 1.64, 25.52], [6.14, 6.17, 27.12], [3.34, 3.09, 27.71], [3.77, 6.01, 28.95], [0.73, 2.23, 28.84], [5.14, 3.86, 29.59], [5.35, 0.69, 43.08], [3.8, 2.25, 43.31], [3.8, 2.25, 40.9], [5.35, 0.69, 40.91], [5.35, 0.69, 38.63], [3.8, 2.25, 38.63], [3.79, 2.25, 36.28], [5.35, 0.69, 36.43], [5.35, 0.7, 34.11], [3.79, 2.25, 33.9], [3.78, 2.21, 31.7], [5.36, 0.69, 31.88], [2.25, 0.69, 43.08], [0.69, 2.25, 43.31], [0.69, 2.25, 40.9], [2.25, 0.69, 40.91], [2.24, 0.69, 38.63], [0.69, 2.25, 38.63], [0.69, 2.25, 36.29], [2.24, 0.69, 36.43], [2.24, 0.7, 34.12], [0.68, 2.25, 33.96], [0.69, 2.24, 31.69], [2.22, 0.69, 31.87], [5.35, 3.8, 43.08], [3.8, 5.35, 43.31], [3.8, 5.35, 40.9], [5.35, 3.8, 40.91], [5.35, 3.8, 38.63], [3.8, 5.35, 38.63], [3.79, 5.36, 36.29], [5.35, 3.8, 36.41], [5.33, 3.79, 34.1], [3.79, 5.35, 33.96], [3.79, 5.36, 31.71], [5.34, 3.8, 31.77], [2.25, 3.8, 43.08], [0.69, 5.35, 43.31], [0.69, 5.35, 40.9], [2.25, 3.8, 40.91], [2.24, 3.8, 38.63], [0.69, 5.35, 38.63], [0.69, 5.36, 36.27], [2.24, 3.8, 36.42], [2.25, 3.79, 34.11], [0.69, 5.35, 33.94], [0.7, 5.36, 31.81], [2.24, 3.8, 31.83]], "largest_force_eV_per_A": 0.034}, "notes_on_the_results": {"known_limit": "Against measurements of liquid metals on crystals with a gap, this method's works of separation did worse than predicting no change. They are those of ideal, clean faces, and can be many times the measured ones, above all on diamond, SiC and nitrides. Our DFT code often warns that a k-mesh, which is shifted off Γ, lacks the crystal's symmetry. For 107 bulk crystals with that warning, the HSE06 gaps were within 0.1 eV of VASP's. Its effect on the slabs is untested. ", "warnings": ["Cu₂CdSnTe₄'s bare levels, and so the dipole, are those of its partly filled plane, and may be far from a real surface's. So may the line-up, where the crystals hardly bond.", "The Fermi level has reached r²SCAN's own valence band, whose carriers hold it back, so the barriers are less sure. The edges are read just behind the relaxed atoms.", "The joined cell has rearranged, moving an atom of Te in Cu₂CdSnTe₄ by 1.6 Å, and another search could end elsewhere.", "Alone, the slab of Cu₂CdSnTe₄ has rearranged, moving an atom of Cu by 1.3 Å. Its bare levels are that slab's, and the work is measured against it."]}, "run_times": ["structure search with the learned potential PET-MAD and D3 (80 atoms): 138 s on 16 vCPUs (Intel Xeon).", "r²SCAN+rVV10 potentials and edges of a bulk crystal in our DFT code (8 atoms): 8 s on 16 vCPUs (AMD EPYC).", "HSE06 band edges of a bulk crystal in our DFT code (8 atoms): 22 s on 16 vCPUs (Intel Xeon).", "r²SCAN+rVV10 relaxation of a slab in our DFT code, 2 runs (32 to 80 atoms): 115 to 372 s each on 16 vCPUs (AMD EPYC, Intel Xeon).", "r²SCAN+rVV10 single point of a slab in our DFT code, 2 runs (32 to 80 atoms): 58 to 542 s each on 16 vCPUs (AMD EPYC).", "r²SCAN+rVV10 relaxation of a slab in our DFT code (48 atoms): 365 s on 16 vCPUs (Intel Xeon).", "r²SCAN+rVV10 single point of a slab in our DFT code (48 atoms): 152 s on 16 vCPUs (AMD EPYC)."]}